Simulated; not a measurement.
{"material": "P-62m TaN(10-10) on Pnma LaScO₃(001)", "family": "metals on semiconductors and insulators", "design": {"substrate": "LaScO3", "film": "TaN", "fit": 1}, "method": "One abrupt interface between two stoichiometric slabs in vacuum, at 0 K, with the film strained to the substrate. Indices are on the axes of each space group's standard setting. Each crystal was relaxed beforehand in r²SCAN+rVV10 in VASP. The learned potential PET-MAD ranked its faces and endings, and with D3 chose the arrangement, and but for magnetic metals and some other magnets set the film's thinning and inner displacements and each slab's far face, which DFT holds as they are. r²SCAN+rVV10 in our DFT code (PAW, 480 eV, dipole correction) relaxed up to 6 Å on each side of the interface, and the same atoms of each slab alone, for up to three pairs of endings. The values are those of the pair with the highest work of separation less the cost of its two cuts, which is the potential's less what the bare slabs gain in DFT. Band edges are those of the unstrained bulk crystals in HSE06, plus any spin–orbit shift from r²SCAN in VASP, lined up by the atoms' potentials in each slab's middle, and followed to the interface along any field there.", "check_against_measurements": {"summary": "The barriers were compared with published measurements on 249 pairs, whatever face was measured and with a pair's two barriers related by its measured gap, and were 0.45 eV off for electrons and 0.53 for holes (root mean square), with the largest misses on wide gaps. Their differences between two substrates under one metal beat predicting none, though for electrons only narrowly without the gaps of over 5 eV, but those between two metals on one substrate didn't: they were 0.44 eV off against 0.38, though 70% of those measured at 0.2 eV or more had the right sign. The works were compared with those of 62 pairs, mostly from liquid drops on ceramics or glass and then raised by 28% (the median by which the solid metals' calculated surface energies exceed their liquids' measured surface tensions), and were 0.76 J/m² too high on average, most of all on nitrides, SiC and diamond, and their differences were worse than predicting none (1.04 against 0.54 J/m²). The dipole is unchecked. Where two metals' barriers were calculated to differ by 0.65 eV or more, the measured difference was typically a third of that, so a ranking of metals is the calculation's, and may not hold in real contacts. The 25 electron barriers that were calculated at 0.6 eV or less, with 1.5 eV or more for holes, were 0.5 eV too low on average. About a fifth of the library was added after this comparison: most of its magnets, ordered alloys and semimetals, every crystal of over 24 atoms, and those with Pr, Nd or a noble gas. Eleven electron barriers with those metals, seven of them Cr's, were then 0.77 eV off, or 0.43 without Cr on BN, which was 2.2 eV too low. Three more were stopped unfinished.", "properties": {"electron barrier": {"bar": "missed, with an error in a change of substrate of 0.63 eV, against a bar of 0.40 and 1.31 for predicting no change", "least_change_taken_as_resolved": "0.65 eV"}, "hole barrier": {"bar": "missed, with an error in a change of substrate of 0.80 eV, against a bar of 0.40 and 1.71 for predicting no change", "least_change_taken_as_resolved": "0.8 eV"}}, "failed": {"a barrier's change between two metals on one substrate": "an error of 0.44 eV, against a bar of 0.40 and 0.38 for predicting no change", "work of separation": "an error in a change of 1.04 J/m², against a bar of 0.45 and 0.54 for predicting no change"}}, "known_limit": "Against measurements of liquid metals on crystals with a gap, this method's works of separation did worse than predicting no change. They are those of ideal, clean faces, and can be many times the measured ones, above all on diamond, SiC and nitrides.", "warnings": ["Nothing tests how far the two crystals would react in time, or whether this interface could be grown. Other faces, endings or oxygen contents can give very different values."], "caution": "Some of these results are doubtful; see the notes after them.", "substrate": {"formula": "LaScO3", "space_group": "Pnma", "lattice_lengths_A": [5.786, 8.083, 5.672], "face": "(001)", "cells_in_the_ending": 1, "outer_planes_before_relaxing": "O, O at 0.5 Å, O at 1.1 Å, La₂Sc₂ at 1.7 Å (the cut goes through a plane of O₂, and leaves it partly filled, with O)", "on_the_relaxed_bare_face": "each element's outermost atom lies at a depth of 0.0 Å for O, 0.9 Å for La and 0.9 Å for Sc", "hse06_gap_eV": 5.84, "r2scan_rvv10_gap_without_spin_orbit_coupling_eV": 4.51, "spin_orbit_coupling_included": true, "bare_ionisation_energy_eV": 7.02, "bare_electron_affinity_eV": 1.18}, "film": {"formula": "TaN", "space_group": "P-62m", "lattice_lengths_A": [5.193, 5.193, 2.905], "face": "(10-10)", "cells_in_the_ending": 1, "outer_planes_before_relaxing": "TaN, TaN at 1.8 Å", "on_the_relaxed_bare_face": "each element's outermost atom lies at a depth of 0.0 Å for N and 0.4 Å for Ta", "note": "The lattice lengths are the unstrained crystal's, and the bare levels the strained film's.", "bare_work_function_eV": 4.8}, "fit": "6 cells of TaN(10-10) on 2 of LaScO₃(001), with [0001] along [100], in 93.5 Å² and 248 atoms; the film is strained by +3.8% and −0.4% in the plane and −1.4% along its normal", "values": {"electron_barrier_eV": 1.96, "hole_barrier_eV": 3.88, "work_of_separation_J_per_m2": 2.2, "shortest_distance_across_A": 2.04, "interface_dipole_eV": 1.65}, "standard_errors": {}, "definitions": {"electron_barrier_eV": "The substrate's conduction edge less the Fermi level.", "hole_barrier_eV": "The Fermi level less the substrate's valence edge.", "work_of_separation_J_per_m2": "The energy to part the interface into two relaxed slabs, with the film still strained.", "shortest_distance_across_A": "The shortest distance between an atom of the substrate and one of the film.", "interface_dipole_eV": "How far joining raises the film's levels against the substrate's, from where a common vacuum level puts them."}, "search": ["the learned potential PET-MAD, with D3's dispersion, relaxed 72 placings of 6 pairs of endings, and has a work of separation of 2.19 J/m² for this one", "LaScO₃ ends, before relaxing and in one cell of its face, in O, O at 0.5 Å, O at 1.1 Å, La₂Sc₂ at 1.7 Å (the cut goes through a plane of O₂, and leaves it partly filled, with O)", "TaN ends, before relaxing and in one cell of its face, in TaN, TaN at 1.8 Å"], "other_endings": ["in the same DFT with TaN ending in TaN, TaN at 1.6 Å, TaN at 2.9 Å, which ranks 0.09 J/m² behind: electron barrier 2.27 eV, hole barrier 3.56 eV, dipole +0.42 eV and work of separation 2.28 J/m², with a bare work function of 3.88 eV for TaN and Ta–O nearest across (its joined cell's furthest atom, of O, moved 3.01 Å; less sure, for a rearranged joined cell, a rearranged bare slab and the start of a reaction or of mixing)", "in the same DFT with LaScO₃ ending in O₂, O at 0.6 Å, La₂Sc₂ at 1.2 Å, O at 1.7 Å and TaN ending in TaN, TaN at 1.6 Å, TaN at 2.9 Å, which ranks 0.10 J/m² behind: electron barrier 2.05 eV, hole barrier 3.79 eV, dipole +1.05 eV and work of separation 2.16 J/m², with a bare ionisation energy of 6.61 eV for LaScO₃, a bare work function of 3.88 eV for TaN and Ta–O nearest across (its joined cell's furthest atom, of O, moved 3.29 Å; less sure, for a rearranged joined cell and the start of a reaction or of mixing)"], "bonding": "shortest distance across 2.04 Å (Ta–O, the film's atom first); contacts within 1.17 times their covalent radii and 0.7 Å of both atoms' shortest: Ta–O 10.7 per nm² at 2.04–2.64 Å, N–Sc 3.2 per nm² at 2.20–2.55 Å, N–La 4.3 per nm² at 2.47–2.82 Å, Ta–Sc 1.1 per nm² at 3.02 Å", "structure": {"cell_A": [[5.786, 0.0, 0.0], [0.0, 16.166, 0.0], [0.0, 0.0, 46.08]], "symbols": "O O O La Sc Sc La O O O O O O La Sc Sc La O O O O O O La Sc Sc La O O O O O O La Sc Sc La O O O O O O La Sc Sc La O O O O O O La Sc Sc La O O O O O O La Sc Sc La O O O O O O La Sc Sc La O O O O O O La Sc Sc La O O O O O O La Sc Sc La O O O O O O La Sc Sc La O O O O O O La Sc Sc La O O O O O O La Sc Sc La O O O O O O La Sc Sc La O O O N Ta Ta N Ta N N Ta Ta N Ta N N Ta Ta N Ta N N Ta Ta N Ta N N Ta Ta N Ta N N Ta Ta N Ta N N Ta Ta N Ta N N Ta Ta N Ta N N Ta Ta N Ta N N Ta Ta N Ta N N Ta Ta N Ta N N Ta Ta N Ta N N Ta Ta N Ta N N Ta Ta N Ta N N Ta Ta N Ta N N Ta Ta N Ta N N Ta Ta N Ta N N Ta Ta N Ta N", "substrate_atoms": 140, "positions_from_the_learned_potential_A": [[3.64, 0.08, 6.76], [1.98, 3.94, 6.83], [0.25, 6.12, 7.27], [3.04, 2.16, 7.72], [5.45, 16.08, 7.72], [0.19, 4.12, 7.75], [2.69, 6.16, 7.67], [5.59, 2.03, 8.0], [4.07, 4.42, 8.8], [4.28, 7.49, 9.2], [1.11, 4.31, 9.5], [1.32, 7.73, 9.25], [2.73, 2.02, 10.03], [5.61, 6.05, 10.51], [2.9, 16.15, 10.59], [2.93, 4.05, 10.57], [0.25, 2.03, 10.58], [3.05, 6.04, 11.15], [4.63, 3.62, 11.7], [4.59, 0.5, 11.78], [1.71, 3.61, 12.24], [1.71, 0.43, 12.24], [0.19, 6.06, 12.83], [3.15, 2.02, 13.34], [0.0, 0.0, 13.4], [0.0, 4.04, 13.4], [2.64, 6.06, 13.46], [5.6, 2.02, 13.96], [4.07, 4.47, 14.55], [4.07, 7.66, 14.55], [1.18, 4.47, 15.08], [1.18, 7.66, 15.08], [2.71, 2.02, 15.67], [5.53, 6.06, 16.17], [2.89, 0.0, 16.23], [2.89, 4.04, 16.23], [0.25, 2.02, 16.3], [3.08, 6.06, 16.8], [4.61, 3.61, 17.39], [4.61, 0.43, 17.39], [1.71, 3.61, 17.91], [1.71, 0.43, 17.91], [0.19, 6.06, 18.51], [3.15, 2.02, 19.01], [0.0, 0.0, 19.07], [0.0, 4.04, 19.07], [2.64, 6.06, 19.13], [5.6, 2.02, 19.63], [4.07, 4.47, 20.23], [4.07, 7.66, 20.23], [1.16, 4.44, 20.78], [1.17, 7.73, 20.76], [2.77, 2.03, 21.41], [5.54, 6.03, 21.87], [2.89, 16.14, 21.9], [2.9, 4.01, 21.85], [0.2, 2.05, 22.04], [3.02, 6.09, 22.23], [4.67, 3.95, 22.96], [4.63, 0.14, 23.07], [1.8, 3.84, 23.71], [1.69, 0.55, 23.46], [0.23, 6.11, 24.27], [3.08, 2.09, 24.81], [0.12, 0.03, 24.64], [5.74, 4.06, 24.79], [2.65, 6.05, 24.47], [5.53, 2.08, 24.61], [3.9, 4.46, 25.74], [2.51, 9.91, 26.43], [3.64, 8.17, 6.76], [1.98, 12.02, 6.83], [0.25, 14.2, 7.27], [3.04, 10.25, 7.72], [5.45, 8.0, 7.72], [0.19, 12.2, 7.75], [2.69, 14.25, 7.67], [5.59, 10.11, 8.0], [4.07, 12.5, 8.8], [4.28, 15.58, 9.2], [1.11, 12.4, 9.5], [1.32, 15.82, 9.25], [2.73, 10.1, 10.03], [5.61, 14.14, 10.51], [2.9, 8.07, 10.59], [2.93, 12.13, 10.57], [0.25, 10.11, 10.58], [3.05, 14.12, 11.15], [4.63, 11.7, 11.7], [4.59, 8.58, 11.78], [1.71, 11.7, 12.24], [1.71, 8.51, 12.24], [0.19, 14.14, 12.83], [3.15, 10.1, 13.34], [0.0, 8.08, 13.4], [0.0, 12.12, 13.4], [2.64, 14.14, 13.46], [5.6, 10.1, 13.96], [4.07, 12.55, 14.55], [4.07, 15.74, 14.55], [1.18, 12.55, 15.08], [1.18, 15.74, 15.08], [2.71, 10.1, 15.67], [5.53, 14.14, 16.17], [2.89, 8.08, 16.23], [2.89, 12.12, 16.23], [0.25, 10.1, 16.3], [3.08, 14.14, 16.8], [4.61, 11.7, 17.39], [4.61, 8.51, 17.39], [1.71, 11.7, 17.91], [1.71, 8.51, 17.91], [0.19, 14.14, 18.51], [3.15, 10.1, 19.01], [0.0, 8.08, 19.07], [0.0, 12.12, 19.07], [2.64, 14.14, 19.13], [5.6, 10.1, 19.63], [4.07, 12.55, 20.23], [4.07, 15.74, 20.23], [1.18, 12.48, 20.75], [1.19, 15.68, 20.75], [2.74, 10.08, 21.48], [5.54, 14.13, 21.86], [2.86, 8.05, 21.82], [2.88, 12.17, 21.86], [0.25, 10.1, 21.92], [3.05, 14.1, 22.49], [4.69, 11.71, 22.95], [4.55, 8.35, 23.35], [1.58, 11.67, 23.54], [1.61, 8.37, 23.66], [0.29, 14.11, 24.33], [3.14, 10.08, 24.29], [0.05, 8.05, 24.99], [5.72, 12.15, 24.77], [2.77, 14.0, 24.89], [5.6, 10.13, 25.83], [3.82, 12.02, 25.35], [2.16, 15.89, 26.04], [2.46, 7.14, 39.32], [3.91, 5.79, 39.0], [2.46, 2.88, 37.7], [2.46, 4.94, 37.68], [3.91, 5.51, 36.17], [2.46, 7.15, 35.97], [2.46, 4.44, 34.95], [3.91, 8.2, 34.73], [2.46, 5.54, 33.24], [2.46, 7.6, 33.24], [3.9, 2.82, 31.76], [2.46, 4.46, 31.51], [2.47, 7.21, 30.44], [3.91, 5.56, 30.3], [2.44, 2.92, 28.87], [2.49, 4.98, 28.79], [3.98, 5.61, 27.37], [2.5, 7.05, 26.95], [2.46, 12.53, 39.32], [3.91, 11.18, 39.0], [2.46, 8.27, 37.7], [2.46, 10.32, 37.68], [3.91, 10.9, 36.17], [2.46, 12.53, 35.97], [2.46, 9.83, 34.95], [3.91, 13.59, 34.73], [2.46, 10.93, 33.24], [2.46, 12.99, 33.24], [3.91, 8.21, 31.74], [2.47, 9.84, 31.53], [2.46, 12.53, 30.52], [3.92, 10.9, 30.28], [2.49, 8.26, 28.64], [2.5, 10.32, 28.84], [3.91, 11.2, 27.32], [2.34, 12.56, 27.21], [2.46, 1.75, 39.32], [3.91, 0.4, 39.0], [2.46, 13.65, 37.7], [2.46, 15.71, 37.68], [3.91, 0.12, 36.17], [2.46, 1.76, 35.97], [2.46, 15.22, 34.95], [3.91, 2.81, 34.73], [2.46, 0.15, 33.24], [2.46, 2.21, 33.24], [3.91, 13.58, 31.75], [2.46, 15.2, 31.53], [2.46, 1.74, 30.55], [3.9, 0.1, 30.32], [2.47, 13.64, 28.81], [2.44, 15.7, 28.82], [3.86, 0.34, 27.45], [2.48, 1.91, 27.22], [5.35, 7.14, 39.32], [1.01, 5.79, 39.0], [5.36, 2.88, 37.7], [5.35, 4.94, 37.68], [1.01, 5.51, 36.17], [5.35, 7.15, 35.97], [5.35, 4.44, 34.95], [1.01, 8.2, 34.73], [5.35, 5.54, 33.24], [5.35, 7.6, 33.24], [1.01, 2.82, 31.76], [5.36, 4.46, 31.51], [5.37, 7.19, 30.48], [1.03, 5.56, 30.3], [5.36, 2.93, 28.89], [5.36, 5.0, 28.82], [1.04, 5.77, 27.48], [5.38, 7.17, 27.01], [5.35, 12.53, 39.32], [1.01, 11.18, 39.0], [5.36, 8.27, 37.7], [5.35, 10.32, 37.68], [1.01, 10.9, 36.17], [5.35, 12.53, 35.97], [5.35, 9.83, 34.95], [1.01, 13.59, 34.73], [5.35, 10.93, 33.24], [5.35, 12.99, 33.24], [1.02, 8.22, 31.74], [5.36, 9.84, 31.52], [5.36, 12.54, 30.48], [1.02, 10.88, 30.3], [5.36, 8.24, 28.72], [5.32, 10.29, 28.74], [1.06, 10.96, 27.42], [5.51, 12.52, 27.13], [5.35, 1.75, 39.32], [1.01, 0.4, 39.0], [5.36, 13.65, 37.7], [5.35, 15.71, 37.68], [1.01, 0.12, 36.17], [5.35, 1.76, 35.97], [5.35, 15.22, 34.95], [1.01, 2.81, 34.73], [5.35, 0.15, 33.24], [5.35, 2.21, 33.24], [1.01, 13.58, 31.74], [5.35, 15.2, 31.54], [5.34, 1.74, 30.56], [1.0, 0.11, 30.33], [5.35, 13.64, 28.74], [5.33, 15.71, 28.8], [0.97, 0.47, 27.52], [5.25, 1.81, 27.32]], "relaxed_positions_A": [[3.64, 0.08, 6.76], [1.98, 3.94, 6.83], [0.25, 6.12, 7.27], [3.04, 2.16, 7.72], [5.45, 16.08, 7.72], [0.19, 4.12, 7.75], [2.69, 6.16, 7.67], [5.59, 2.03, 8.0], [4.07, 4.42, 8.8], [4.28, 7.49, 9.2], [1.11, 4.31, 9.5], [1.32, 7.73, 9.25], [2.73, 2.02, 10.03], [5.61, 6.05, 10.51], [2.9, 16.15, 10.59], [2.93, 4.05, 10.57], [0.25, 2.03, 10.58], [3.05, 6.04, 11.15], [4.63, 3.62, 11.7], [4.59, 0.5, 11.78], [1.71, 3.61, 12.24], [1.71, 0.43, 12.24], [0.19, 6.06, 12.83], [3.15, 2.02, 13.34], [0.0, 0.0, 13.4], [0.0, 4.04, 13.4], [2.64, 6.06, 13.46], [5.6, 2.02, 13.96], [4.07, 4.47, 14.55], [4.07, 7.66, 14.55], [1.18, 4.47, 15.08], [1.18, 7.66, 15.08], [2.71, 2.02, 15.67], [5.53, 6.06, 16.17], [2.89, 0.0, 16.23], [2.89, 4.04, 16.23], [0.25, 2.02, 16.3], [3.08, 6.06, 16.8], [4.61, 3.61, 17.39], [4.61, 0.43, 17.39], [1.71, 3.61, 17.91], [1.71, 0.43, 17.91], [0.19, 6.06, 18.51], [3.15, 2.02, 19.01], [0.0, 0.0, 19.07], [0.0, 4.04, 19.07], [2.64, 6.06, 19.13], [5.6, 2.02, 19.63], [4.07, 4.47, 20.23], [4.07, 7.66, 20.23], [1.18, 4.39, 20.79], [1.17, 7.78, 20.72], [2.82, 2.05, 21.41], [5.87, 6.2, 22.13], [2.96, 16.17, 21.96], [2.99, 4.07, 21.87], [0.33, 2.07, 22.01], [2.71, 6.09, 22.26], [4.75, 4.25, 23.09], [4.87, 0.13, 22.84], [1.96, 3.83, 23.74], [1.88, 0.59, 23.6], [0.55, 6.13, 24.75], [3.18, 2.32, 25.16], [0.19, 0.04, 24.53], [5.96, 4.05, 24.74], [2.94, 6.13, 24.53], [5.51, 2.07, 24.57], [4.51, 4.62, 26.09], [1.98, 9.92, 26.21], [3.64, 8.17, 6.76], [1.98, 12.02, 6.83], [0.25, 14.2, 7.27], [3.04, 10.25, 7.72], [5.45, 8.0, 7.72], [0.19, 12.2, 7.75], [2.69, 14.25, 7.67], [5.59, 10.11, 8.0], [4.07, 12.5, 8.8], [4.28, 15.58, 9.2], [1.11, 12.4, 9.5], [1.32, 15.82, 9.25], [2.73, 10.1, 10.03], [5.61, 14.14, 10.51], [2.9, 8.07, 10.59], [2.93, 12.13, 10.57], [0.25, 10.11, 10.58], [3.05, 14.12, 11.15], [4.63, 11.7, 11.7], [4.59, 8.58, 11.78], [1.71, 11.7, 12.24], [1.71, 8.51, 12.24], [0.19, 14.14, 12.83], [3.15, 10.1, 13.34], [0.0, 8.08, 13.4], [0.0, 12.12, 13.4], [2.64, 14.14, 13.46], [5.6, 10.1, 13.96], [4.07, 12.55, 14.55], [4.07, 15.74, 14.55], [1.18, 12.55, 15.08], [1.18, 15.74, 15.08], [2.71, 10.1, 15.67], [5.53, 14.14, 16.17], [2.89, 8.08, 16.23], [2.89, 12.12, 16.23], [0.25, 10.1, 16.3], [3.08, 14.14, 16.8], [4.61, 11.7, 17.39], [4.61, 8.51, 17.39], [1.71, 11.7, 17.91], [1.71, 8.51, 17.91], [0.19, 14.14, 18.51], [3.15, 10.1, 19.01], [0.0, 8.08, 19.07], [0.0, 12.12, 19.07], [2.64, 14.14, 19.13], [5.6, 10.1, 19.63], [4.07, 12.55, 20.23], [4.07, 15.74, 20.23], [1.22, 12.53, 20.7], [1.23, 15.77, 20.76], [2.75, 10.09, 21.46], [5.54, 14.14, 21.83], [2.94, 8.05, 21.81], [2.85, 12.17, 21.89], [0.28, 10.01, 21.96], [3.04, 14.11, 22.53], [4.66, 11.66, 22.96], [4.57, 8.23, 23.09], [1.52, 11.61, 23.53], [1.65, 8.33, 23.67], [0.17, 14.07, 24.28], [3.22, 9.97, 24.25], [0.51, 8.14, 25.71], [5.63, 12.15, 24.73], [2.69, 13.95, 24.93], [5.16, 10.03, 25.96], [3.66, 11.97, 25.33], [1.72, 15.66, 26.15], [1.96, 7.09, 39.35], [3.4, 5.74, 39.03], [1.96, 2.82, 37.74], [1.95, 4.88, 37.72], [3.4, 5.46, 36.2], [1.95, 7.09, 36.0], [1.95, 4.39, 34.99], [3.4, 8.15, 34.76], [1.96, 5.48, 33.27], [1.95, 7.54, 33.27], [3.39, 2.77, 31.78], [1.95, 4.4, 31.54], [1.94, 7.12, 30.53], [3.39, 5.48, 30.33], [1.91, 2.84, 28.81], [1.9, 4.93, 28.83], [3.36, 5.59, 27.48], [1.93, 7.05, 27.0], [1.96, 12.48, 39.35], [3.4, 11.12, 39.03], [1.96, 8.21, 37.74], [1.95, 10.27, 37.72], [3.4, 10.84, 36.2], [1.95, 12.48, 36.0], [1.95, 9.78, 34.99], [3.4, 13.54, 34.76], [1.96, 10.87, 33.27], [1.95, 12.93, 33.27], [3.4, 8.15, 31.77], [1.97, 9.78, 31.55], [1.97, 12.47, 30.55], [3.43, 10.82, 30.31], [1.96, 8.16, 28.75], [2.05, 10.22, 28.84], [3.5, 11.05, 27.27], [1.96, 12.45, 27.19], [1.96, 1.7, 39.35], [3.4, 0.35, 39.03], [1.96, 13.6, 37.74], [1.95, 15.66, 37.72], [3.4, 0.07, 36.2], [1.95, 1.7, 36.0], [1.95, 15.16, 34.99], [3.4, 2.76, 34.76], [1.96, 0.1, 33.27], [1.95, 2.15, 33.27], [3.4, 13.53, 31.78], [1.95, 15.15, 31.57], [1.94, 1.72, 30.56], [3.38, 0.06, 30.36], [1.98, 13.55, 28.82], [1.91, 15.62, 28.89], [3.34, 0.17, 27.51], [1.93, 1.71, 27.21], [4.85, 7.09, 39.35], [0.51, 5.74, 39.03], [4.85, 2.82, 37.74], [4.85, 4.88, 37.72], [0.51, 5.46, 36.2], [4.85, 7.09, 36.0], [4.85, 4.39, 34.99], [0.51, 8.15, 34.76], [4.85, 5.48, 33.27], [4.85, 7.54, 33.27], [0.5, 2.77, 31.78], [4.84, 4.4, 31.54], [4.85, 7.11, 30.53], [0.49, 5.47, 30.32], [4.8, 2.81, 28.84], [4.85, 4.88, 28.83], [0.47, 5.58, 27.33], [4.83, 7.12, 26.98], [4.85, 12.48, 39.35], [0.51, 11.12, 39.03], [4.85, 8.21, 37.74], [4.85, 10.27, 37.72], [0.51, 10.84, 36.2], [4.85, 12.48, 36.0], [4.85, 9.78, 34.99], [0.51, 13.54, 34.76], [4.85, 10.87, 33.27], [4.85, 12.93, 33.27], [0.51, 8.15, 31.78], [4.86, 9.77, 31.54], [4.86, 12.47, 30.54], [0.54, 10.82, 30.33], [4.85, 8.15, 28.74], [4.85, 10.22, 28.79], [0.62, 10.89, 27.43], [5.09, 12.43, 27.2], [4.85, 1.7, 39.35], [0.51, 0.35, 39.03], [4.85, 13.6, 37.74], [4.85, 15.66, 37.72], [0.51, 0.07, 36.2], [4.85, 1.7, 36.0], [4.85, 15.16, 34.99], [0.51, 2.76, 34.76], [4.85, 0.1, 33.27], [4.85, 2.15, 33.27], [0.51, 13.52, 31.78], [4.84, 15.15, 31.57], [4.83, 1.71, 30.57], [0.49, 0.06, 30.37], [4.86, 13.55, 28.79], [4.84, 15.63, 28.88], [0.43, 0.29, 27.51], [4.71, 1.65, 27.24]], "largest_force_eV_per_A": 0.029}, "notes_on_the_results": {"warnings": ["LaScO₃'s bare levels, and so the dipole, are those of its partly filled plane, and may be far from a real surface's. So may the line-up, where the crystals hardly bond.", "The joined cell has rearranged, moving an atom of O in LaScO₃ by 2.4 Å, and another search could end elsewhere.", "Alone, the slab of LaScO₃ has rearranged, moving an atom of O by 1.3 Å. Its bare levels are that slab's, and the work is measured against it."]}, "run_times": ["structure search with the learned potential PET-MAD and D3 (248 atoms): 636 s on 16 vCPUs (Intel Xeon).", "r²SCAN+rVV10 potentials and edges of a bulk crystal in our DFT code (20 atoms): 11 s on 16 vCPUs (AMD EPYC).", "HSE06 band edges of a bulk crystal in our DFT code (20 atoms): 10 s on 60 vCPUs (AMD EPYC).", "r²SCAN+rVV10 relaxation of a slab in our DFT code, 11 runs (108 to 248 atoms): 129 to 4,424 s each on 16 vCPUs (Intel Xeon).", "r²SCAN+rVV10 single point of a slab in our DFT code, 3 runs (248 atoms): 572 to 813 s each on 60 vCPUs (Intel Xeon).", "r²SCAN+rVV10 single point of a slab in our DFT code, 4 runs (108 to 140 atoms): 63 to 312 s each on 16 vCPUs (Intel Xeon)."]}